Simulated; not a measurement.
{"what": "One Xe atom of 50 eV hits bare monoclinic HfO₂(-111), along the normal, as an ion from a plasma would", "aimed_at": "a point 0.1 Å from the highest Hf atom", "series": "Other records change one of the energy, the projectile, the angle, the aim and the surface.", "method": "Born–Oppenheimer dynamics on r²SCAN forces from plane-wave PAW DFT in VASP, at a cutoff of 400 eV, with the PAW files O_GW_new, Hf_sv_GW and Xe_GW, the Γ point, Gaussian smearing of 0.08 eV and no dipole correction. Our script moved the atoms by velocity Verlet, with a varying time step. The slab was relaxed in r²SCAN, to forces of 0.03 eV/Å, and starts at rest, with no thermal or zero-point motion. The Xe arrives as a neutral atom with 50 eV far from the surface, and stands for an ion that has been neutralised on its way in. The atoms at the slab's back are on weak springs, with friction and a mass of at least 16 daltons, so that they take up the shock as a deep solid would. Atoms over 4.6 Å to the side of the first contact have a weaker friction, which takes up what would have spread sideways, unless the projectile has touched them or they're off their sites. Spin-polarised states are tried as atoms come loose. They're also tried every 70 steps while a bond is broken. If a trial's state is lower, and the atom or group that gains the moment is loose, that gets the difference back as motion, having been pulled back by too high a state. Otherwise the difference is lost. Whatever comes clear of the slab is taken out of the cell, and its energy is corrected for the rest of its way by calculating it and the slab apart. The run ends 60 fs after the last atom had 1 eV or was on its way out, or at a limit of time or steps. It goes on for up to 510 fs after the hardest collision while a halogen, or a projectile heavier than He, is driven in and most of the energy is potential, since it may then rebound. If a bond has changed, an atom other than H is over 2 Å from its place, or the slab has gained or lost an atom, it's then relaxed with its back held, which is a sudden quench.", "surface": "The slab was cut from the bulk crystal, with 3 trilayers, of which the lowest is held. Its back is bare and relaxed. For this impact it was thickened by 3.2 Å of its crystal. The cell is Hf₄₈O₉₆, over 131 Å², and 12.0 Å thick. Here only 27 atoms count as its back, and the rest are free.", "known_errors": "This is one trajectory, and no yield or mean. The first collision changes smoothly with the aim and the energy, but what leaves and what damage stays can change wholly with a shift of a few tenths of an Å, as a real surface's vibrations would bring. The surface is undamaged, where one under a plasma is soon disordered. The electrons stay in their ground state, so an ion's neutralisation energy and any heating of the electrons are left out. Along the part of its path that lies no more than 1 Å outside the slab, Lindhard and Scharff's formula puts the projectile's loss to them at 0.5 eV (under 1% of its energy), which is only a rough guide for so slow an atom, and ignores the slab's gap, which should lessen it. The usual cells' sizes and frictions were tested with the learned potential NEP89 and a ZBL repulsion, on 780 impacts of Ar at 25 to 75 eV on 13 surfaces, against cells of about 800 to 1,500 atoms, which for the amorphous ones were wider but no deeper. The projectile's fate was the same in 97%, and the energy that it kept differed by a mean 0.4% of the impact's. Where either cell lost an atom off its top, both lost as many in about 70%. The counts of broken bonds differed by 28% of their mean. This sort of impact hasn't been checked against measurements.", "depths": "Depths count down from the host's top, which is the highest atom of its own elements in the slab at rest, outside any loose molecule, and are negative above that. Bonds are judged by distance.", "first_atoms_near_the_line_of_flight_in_r²SCAN": [{"atom": "O", "depth_Å": 0.0, "off_the_line_by_Å": 1.69, "bonded_to": "2 Hf", "its_shortest_bond_Å": 1.97, "Bader_charge_e": -1.19}, {"atom": "Hf", "depth_Å": 0.9, "off_the_line_by_Å": 0.1, "bonded_to": "6 O", "its_shortest_bond_Å": 1.97, "Bader_charge_e": 2.62}, {"atom": "O", "depth_Å": 2.5, "off_the_line_by_Å": 1.15, "bonded_to": "3 Hf", "its_shortest_bond_Å": 2.0, "Bader_charge_e": -1.28}, {"atom": "O", "depth_Å": 2.18, "off_the_line_by_Å": 1.94, "bonded_to": "4 Hf", "its_shortest_bond_Å": 2.11, "Bader_charge_e": -1.36}], "outcome_in_r²SCAN": "The Xe is reflected, and keeps 3.30 eV (6.6% of its energy). Nothing else leaves within 484 fs. No bond is left broken or new.", "the_trajectory_in_r²SCAN": {"fs": 484, "steps": 189, "the_projectile's_greatest_depth_Å": -0.56, "its_closest_approaches_Å": {"Hf": 1.69, "O": 2.14}, "what_came_clear": [{"what": "Xe", "through": "the top", "clear_after_fs": 183, "kinetic_energy_far_away_eV": 3.3, "degrees_from_the_normal": 11, "turned_by_degrees": 169, "cost_of_the_rest_of_its_way_when_taken_out_eV": 0.05}], "greatest_kinetic_energy_of_one_of_the_slab's_atoms_eV": {"O": {"in_the_trajectory": 8.55, "from_a_head-on_collision_of_two_free_atoms": 19.36}, "Hf": {"in_the_trajectory": 35.48, "from_a_head-on_collision_of_two_free_atoms": 48.84}}, "where_the_energy_is_at_the_end_eV": {"the_motion_of_all_that_left": 3.3, "the_motion_of_all_that_stayed": 13.45, "potential_energy": 15.22, "taken_up_by_friction": 18.31, "lost_by_the_total's_error": -0.28}, "some_steps": {"columns": ["fs", "the projectile's depth, Å", "its kinetic energy, eV", "its nearest atom, Å", "the slab's kinetic energy, eV", "the potential energy, eV"], "rows": [[1.3, -3.84, 50.03, "O 4.19", 0.0, -0.03], [8.9, -3.19, 50.06, "O 3.61", 0.0, -0.06], [16.5, -2.54, 49.96, "O 3.05", 0.0, 0.03], [24.1, -1.89, 49.01, "O 2.57", 0.04, 0.94], [31.9, -1.24, 42.38, "Hf 2.15", 0.38, 7.16], [41.3, -0.65, 8.95, "Hf 1.69", 9.9, 31.42], [45.4, -0.56, 0.62, "Hf 1.77", 24.25, 25.13], [81.2, -1.13, 3.06, "O 2.94", 27.89, 18.98], [110.9, -1.76, 3.3, "O 3.19", 18.47, 28.08], [139.2, -2.38, 3.37, "O 3.49", 13.87, 32.05], [167.8, -3.0, 3.36, "O 3.95", 12.1, 32.9], [209.6, null, null, null, 13.91, 29.27], [460.1, null, null, null, 13.31, 16.65]]}}, "the_hardest_collision": {"about": "The step with the greatest force on the projectile, before anything had left. Its potential energy counts from the slab at rest and the projectile far away, and is a single point in each method on r²SCAN's structures.", "fs": 41.3, "depth_Å": -0.65, "nearest_atom": "Hf", "distance_Å": 1.69, "r²SCAN_force_eV_per_Å": 99.1, "the_projectile's_kinetic_energy_eV": 8.95, "potential_energy_eV": {"r²SCAN": 31.43, "r²SCAN+rVV10": 31.14, "PBEsol": 30.1, "RPBE": 32.19, "HSE06": 31.15}, "the_methods'_spread": "2.09 eV, which is 4% of the impact's energy"}, "starting_structure": {"about": "36 atoms at and beneath the first contact, relaxed in r²SCAN. All places are in Cartesian Å, with x and y from the aim, and z from the host's top. The line of flight crosses x = y = 0 at z = -0.90.", "cell": [[11.87, 0.0, 0.0], [-4.945, 11.033, 0.0], [0.0, 0.0, 26.0]], "r²SCAN_gap_on_these_k-points_eV": 4.42, "atoms": ["O 1.43 -0.90 0.00", "O -4.18 2.77 0.00", "O -1.24 1.86 -0.44", "O 4.37 -1.82 -0.44", "O -1.31 -1.90 -0.56", "O 4.96 1.78 -0.56", "O -0.65 5.46 -0.56", "Hf -0.09 -0.03 -0.90", "O 1.19 1.65 -0.96", "O -5.07 -2.03 -0.96", "O 1.32 -3.39 -1.17", "O -4.29 0.29 -1.17", "O 1.98 3.97 -1.17", "Hf -0.04 3.39 -1.18", "Hf -0.70 -3.96 -1.18", "Hf 2.52 -1.72 -1.43", "Hf -3.09 1.96 -1.43", "Hf -3.16 -1.50 -1.48", "Hf 3.10 2.18 -1.48", "O 3.52 0.17 -1.97", "O -2.08 3.85 -1.97", "O -2.74 -3.51 -1.97", "O -1.94 0.07 -2.18", "O 3.67 -3.60 -2.18", "O 0.83 -0.79 -2.50", "O 0.01 3.03 -3.14", "O -0.65 -4.32 -3.14", "O 2.71 2.11 -3.54", "O -3.55 -1.57 -3.54", "O 2.85 -1.68 -3.76", "O -2.75 2.00 -3.76", "O -1.13 -1.82 -4.22", "Hf -2.24 0.02 -4.30", "Hf 0.82 -1.23 -4.49", "O -0.31 0.59 -4.62", "Hf 0.96 2.17 -4.77"]}, "run_times": ["r²SCAN relaxation in VASP (144 atoms): 2,528 s on 32 vCPUs (Intel Xeon).", "single points of a free atom or molecule in VASP, in several spin states (r²SCAN) (1 atoms): 139 s on 16 vCPUs (AMD EPYC).", "a leg of a r²SCAN trajectory in VASP, 4 runs (145 atoms): 1,599 to 7,451 s each on 32 vCPUs (AMD EPYC, Intel Xeon).", "single points in VASP (r²SCAN, r²SCAN+rVV10, PBEsol, RPBE), 2 runs (144 to 145 atoms): 406 to 798 s each on 32 vCPUs (AMD EPYC, Intel Xeon).", "single points of a free atom or molecule in VASP, in several spin states (r²SCAN, r²SCAN+rVV10, PBEsol, RPBE) (1 atoms): 111 s on 16 vCPUs (AMD EPYC).", "r²SCAN relaxation in VASP, after an impact (144 atoms): 2,114 s on 32 vCPUs (AMD EPYC).", "r²SCAN single point in VASP, with Bader's charges by critic2 (144 atoms): 340 s on 32 vCPUs (Intel Xeon).", "single points in VASP (r²SCAN, HSE06), 2 runs (144 to 145 atoms): 2,764 to 3,244 s each on 32 vCPUs (AMD EPYC).", "single points of a free atom or molecule in VASP, in several spin states (r²SCAN, HSE06) (1 atoms): 59 s on 16 vCPUs (Intel Xeon)."]}